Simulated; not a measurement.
{"formula": "V5Rh6Si", "space_group": "Immm", "property": "orbital make-up of the electronic states", "method": {"name": "r²SCAN, with Löwdin's projections of the states", "program": "our DFT code", "known_error": "In our tests on 61 crystals, our DFT code and VASP agreed within 0.05 eV on a centre and 1 point on a share nine times in ten, but another choice of orbitals often changes a share by 10 to 60% of itself, and typically moves a centre by 0.1 eV, or by 0.3 for an early metal's d and 0.7 for a metal's p."}, "notes": ["Our DFT code projects the states on free atoms' orbitals, made orthogonal by Löwdin's method, and our own script averages over energy, so counts and shares are approximate.", "A shell's centre is the mean energy of the middle 80% of its filled states, over all its element's atoms, and its marks are the means around their 10% and 90% points. Its count includes its share of the bonds, so a formally empty shell has one too.", "Energies are from the Fermi level, and states are counted down to −12 eV, or −17 for V 3d and Si 3p. A shell may have gaps between its marks, so its centre is a mean and needn't be a level. Weight in a distant band can pull a mark far out, and the centre too.", "Densities of states are of both spins, and are converged to about 5%, except beside narrow peaks and in dips. Those at the Fermi level are averaged over about 0.1 eV, so beside a steep edge they take in its tail.", "The rest of the states lies in shells that aren't named, such as most elements' outer s, or in no orbital, as between the atoms. Most metals' empty p shells aren't projected on, so their neighbours' counts and shares take in part of that weight.", "The remaining notes are on the crystal's structure and ground state.", "r²SCAN can give a metal moments that are too large, or that the real one lacks, and can choose the wrong order."], "structure": {"cell": {"a": 3.99, "b": 6.927, "c": 11.631}, "sites": [["V", "2a", 0, 0, 0], ["V", "4i", 0, 0, 0.3075], ["V", "4j", 0.5, 0, 0.1428], ["Rh", "4h", 0, 0.2095, 0.5], ["Rh", "8l", 0, 0.276, 0.1678], ["Si", "2d", 0.5, 0, 0.5]], "relaxed_in": "r²SCAN", "starting_structure": "a guess, made by putting other elements into another crystal's structure, and relaxing or resizing it with learned potentials"}, "values": {"filled_shells": {"V 3d": {"electrons_per_atom": 3.8, "centre_eV": -2.2, "lower_mark_eV": -4.8, "upper_mark_eV": -0.5}, "Rh 4d": {"electrons_per_atom": 8.3, "centre_eV": -3.48, "lower_mark_eV": -5.4, "upper_mark_eV": -1.5}, "Si 3p": {"electrons_per_atom": 2.9, "centre_eV": -4.78, "lower_mark_eV": -6.7, "upper_mark_eV": -1.1}}, "states_at_the_fermi_level_per_eV_per_atom": 0.36, "mean_states_per_eV_per_atom_in_ranges_from_the_fermi_level": {"−1.5 to 0 eV": 0.84, "−0.3 to 0 eV": 0.4, "0 to 0.3 eV": 0.43, "0 to 1.5 eV": 1.19}, "shares_at_the_fermi_level_percent": {"V 3d": 65, "Rh 4d": 26, "Si 3p": 1, "the rest": 8}, "states_at_the_fermi_level_per_eV_per_atom_of_its_element": {"V 3d": 0.57, "Rh 4d": 0.18, "Si 3p": 0.059}}, "ground_state": {"method": "r²SCAN", "program": "our DFT code", "energy_above_hull_meV_per_atom": 0, "magnetic_order": "antiferromagnetic"}, "notes_on_the_results": {"notes": ["Within 1.5 eV of the Fermi level the density of states, per eV and atom and averaged over about 0.1 eV, is highest (1.85) at +0.75 eV. Within 1.5 eV of the Fermi level it is lowest (0.34) at −0.05 eV."]}, "run_times": {"this_property": ["Our DFT code, r²SCAN single point with density of states (24 atoms, 135 k-points, 1,020-point k-mesh for the density of states, spin-polarised): 1.9 min on 16 vCPUs (AMD EPYC)."]}}